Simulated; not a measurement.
{"formula": "V11Ga", "space_group": "Immm", "property": "plasma frequency and Fermi velocity", "method": {"name": "r²SCAN", "program": "The DFT code and BoltzTraP2 26.3.1", "known_error": "In our tests on 28 metals, its plasma frequencies missed the measured ones by 13% in the median and were mostly too high, most of all in the magnets Fe and FeSn, at 1.7 and 2.6 times the measured."}, "notes": ["BoltzTraP2 interpolated the bands from 560 irreducible k-points. The sums over the Fermi surface are at 300 K, without spin–orbit coupling. The plasma frequency is Drude's, unscreened. All electrons are taken to have one mean free path λ, which isn't calculated. Correlations that make electrons heavier are left out.", "These are the figures of the magnetic order that is given, and can change much with that order.", "The remaining notes are on the crystal's structure and ground state.", "r²SCAN can give a metal moments that are too large, or that the real one lacks, and can choose the wrong order."], "structure": {"cell": {"a": 4.248, "b": 6.02, "c": 12.741}, "sites": [["V", "2a", 0, 0, 0], ["V", "4h", 0, 0.2672, 0.5], ["V", "4i", 0, 0, 0.3367], ["V", "4j", 0.5, 0, 0.1682], ["V", "8l", 0, 0.2434, 0.172], ["Ga", "2d", 0.5, 0, 0.5]], "relaxed_in": "r²SCAN", "starting_structure": "a guess, made by putting other elements into another crystal's structure, and relaxing or resizing it with learned potentials"}, "values": {"plasma_frequency_eV": 2.94, "rms_fermi_velocity_1e5_m_per_s": 1.97, "resistivity_times_mean_free_path_1e-16_ohm_m2": 12.3, "lowest_plasma_frequency_eV": 2.3, "highest_plasma_frequency_eV": 3.85, "resistivity_times_mean_free_path_along_best_axis_1e-16_ohm_m2": 7.8, "resistivity_times_mean_free_path_along_worst_axis_1e-16_ohm_m2": 18.4}, "ground_state": {"method": "r²SCAN", "program": "dft", "energy_above_hull_meV_per_atom": 13, "magnetic_order": "antiferromagnetic"}, "notes_on_the_results": {"notes": ["The plasma frequency is 3.85 eV along b, 2.41 along c and 2.30 along a, with a root mean square of 2.94. On their own k-mesh, these sums have 1.16 states per eV and atom at the Fermi level.", "The resistivity times λ is 7.80 × 10⁻¹⁶ Ω m² along b, 16.1 along c and 18.4 along a, with a harmonic mean of 12.3."]}, "run_times": {"this_property": ["r²SCAN single point with band energies, 5 runs (12 atoms, 540 k-points, spin-polarised): from 46 s (bands at 93 k-points) to 86 s (bands at 560 k-points) on 16 vCPUs (AMD EPYC), summing to 5.5 min.", "BoltzTraP2, band interpolation and Boltzmann transport, 3 runs (12 atoms, 20 bands): from 9 s (93 irreducible k-points) to 12 s (560 irreducible k-points) on 4 vCPUs (AMD EPYC), summing to 31 s.", "Together these used 90 vCPU-minutes."]}}